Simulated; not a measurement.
{"property": "local vibrational modes of a defect", "host": "litharge-type SnO", "formula": "SnO", "defect": "F on a site of O paired with N on a site of O", "symbol": "F_O–N_O", "charge": "0", "space_group_of_the_host": "P4/nmm", "series": ["Local modes of N on a site of O paired with another defect, in litharge-type SnO", "Local modes of F_O–N_O in litharge-type SnO, by charge", "Local modes of F_O–N_O(0) across hosts"], "method": "Every value is calculated by DFT, and not measured, in the plane-wave PAW program VASP 6.6.1, and is in the meta-GGA r²SCAN unless it's under another method's name. The cell has 120 sites, on the lattice of r²SCAN in our DFT code, with one mean-value k-point, a cutoff of 500 eV and the PAW files F_GW_new, N_GW_new, O_GW_new and Sn_d. Each run began with a rough one in PBEsol. The form and spin that it starts from were the lowest at this charge in HSE06, in a search of many sites, shapes and spins in our DFT code, on an earlier build, in which this charge is stable for some Fermi levels. That leaves out states whose carrier spreads into the host's bands. Such a search misses a lower form in about 4% of cases. r²SCAN relaxed that start, and moved each light atom (N#2 and F#1) by ±0.02 Å along three axes. The other force constants began as the perfect supercell's in r²SCAN, with guessed springs for new bonds. Those that a local mode needs were then calculated, by further moves along it, until at least 95% of it lay along calculated moves. That analysis is by our own code. To compare methods, r²SCAN, the screened hybrid HSE06 and the GGAs PBEsol and RPBE were each set to relax the defect in a cell of 72 sites with one k-point, and to move it there along the highest of those modes, up to three (only the highest of a degenerate set), allowing for a small change in their shape. All keep that one lattice. Each method's own would change its values. There is no dispersion term, spin–orbit coupling, temperature or zero-point expansion of the lattice.", "lab_check": "For modes of heavier atoms, r²SCAN passed a check against 45 measured lines in semiconductors, with none in an oxide. It found no mode for one. Its harmonic values of the rest were 2.0% off on average and 9% at worst, and its changes between defects in one host were 8% off, with the right sign in 269 of the 270 that were over 3%. HSE06 was about 2% off, and PBEsol and RPBE 3 to 4% too low. Over both H and heavier atoms, 45 isotope shifts were 4.6% off. Most of the measured lines were read in abstracts, reviews and tables, and no mode in a gap of the host's bands was among them.", "known_error": "Most defects' modes in such crystals differ by under 3% between this cell and a smaller one. But among those for which the smaller was given up, as here, they differed by up to 15%, and no cell larger than this one was tried. Harder PAW files at 950 eV changed 115 defects' modes by 0.5% on average and 7% at most. Moving every atom changed three defects' by at most 0.2%. A mode near a band's edge can count as local in one cell and not in another, and one can be missed if it's weakly localised, above all in a gap, or if it lies mostly on a displaced neighbour. Under 1,000 cm⁻¹ HSE06's values, which come from its forces, are now and then rough. ", "definitions": "A local mode here lies outside the perfect crystal's phonon bands (over 1% above their top, or in a gap and 2.5% clear of them), and has at least 30% of its kinetic energy on the light atoms and their neighbours. The defect's other atoms may have modes of their own, which are given apart, and only where they were calculated and lie over 2% above the bands. The point group is that of the atoms within about 3 Å of the defect, to 0.05 Å. Modes that it makes degenerate are given as one, at their mean, since the cell's shape and its k-points can split them, and can lower the point group too. Wavenumbers are harmonic unless they're called anharmonic, and are for each element's commonest isotope. Whether a mode shows in infrared absorption or Raman scattering isn't calculated. A light atom's force constants and own wavenumbers are with every other atom held, along its three principal axes, and aren't lines of a spectrum. Its quartiles are those of the wavenumbers among which its kinetic energy along that axis is shared once all atoms move. Inside the host's bands these are rough, since they rest mostly on the perfect crystal's force constants, and are no sharp lines. A small v is a vacancy.", "notes": ["The perfect host's force constants were calculated with the PAW file Sn_d_GW in place of Sn_d.", "A smaller cell, of 72 sites, was tried first and given up. A light atom's bond came out 1.6% off the search's."], "structure_in_r²SCAN": {"shape": "One F lies on a 4-fold site of O, with 4 Sn at 2.30 to 2.44 Å, 3 O at 2.57 to 2.63 Å and 1 N at 2.75 Å. One N lies on a 4-fold site of O, with 4 Sn at 2.16 to 2.20 Å, 1 F at 2.75 Å and 3 O at 2.78 Å. Those two atoms are 2.75 Å apart.", "point_group": "C2", "atoms_Å": {"F#1": "0.000 0.000 0.000", "N#2": "-1.941 1.947 -0.007", "Sn#3": "-0.143 2.126 1.181", "Sn#4": "-2.122 0.144 -1.189", "Sn#5": "-1.979 3.823 -1.156", "Sn#6": "-3.822 1.991 1.138", "Sn#7": "1.960 0.065 -1.206", "Sn#8": "-0.075 -1.966 1.198", "O#9": "1.812 -1.821 0.000", "O#10": "1.789 1.925 -0.046", "O#11": "-1.936 -1.782 0.034", "O#12": "-0.019 3.957 0.025", "O#13": "-3.955 0.029 -0.035"}, "largest_force_left_eV/Å": 0.008}, "electrons_in_r²SCAN": {"net_spin_μB": 0, "least_gap_within_one_spin_at_the_k_point_eV": 0.78, "energies_of_other_net_spins_above_it_unrelaxed_with_72_sites_and_one_k_point_eV": {"2 μB": 0.85}}, "top_of_the_host's_phonon_bands_in_r²SCAN": "535 cm⁻¹, from the force constants of a perfect cell of 120 sites. Those lack the long-range field of the longest longitudinal optical waves, which may lie higher, or in a gap. Without that field a gap among the optical bands can also close, and a mode in it then isn't listed.", "local_modes": [{"r²SCAN_wavenumber_cm⁻¹": 581, "degeneracy": 1, "lies": "9% above the host's phonon bands", "shares_of_its_kinetic_energy": {"N#2": 0.7, "O#13": 0.1, "O#12": 0.1}, "moves_for_a_longest_of_1": {"N#2": "0.67 0.68 0.29", "O#10": "-0.07 0.03 0.05", "O#11": "0.03 -0.07 0.06", "O#12": "-0.18 -0.29 0.05", "O#13": "-0.30 -0.18 0.04"}, "changes_of_bonds_with_those_moves": {"N#2–Sn#3": -0.81, "N#2–Sn#4": 0.82, "N#2–Sn#5": -0.43, "N#2–Sn#6": 0.43}, "direction_of_N#2's_move": "73° from the c axis", "isotopes_in_r²SCAN": [{"change": "¹⁵N in place of ¹⁴N at N#2", "wavenumber_cm⁻¹": 568, "shift_cm⁻¹": -13.2}], "by_method_with_72_sites_and_one_k_point_cm⁻¹": {"r²SCAN": 574, "HSE06": 576, "PBEsol": 546, "RPBE": 551}, "methods'_range_as_%_of_their_mean": 5.3}], "light_atoms_in_r²SCAN": [{"atom": "N#2", "neighbours_Å": {"Sn#3": 2.163, "Sn#4": 2.164, "Sn#5": 2.2, "Sn#6": 2.202}, "principal_axes": [{"axis": "-0.67 -0.68 -0.30", "force_constant_eV/Å²": 14.9, "own_wavenumber_cm⁻¹": 537, "quartiles_cm⁻¹": [520, 580, 580]}, {"axis": "-0.71 0.71 -0.02", "force_constant_eV/Å²": 12.5, "own_wavenumber_cm⁻¹": 492, "quartiles_cm⁻¹": [470, 540, 540]}, {"axis": "-0.22 -0.20 0.95", "force_constant_eV/Å²": 10.1, "own_wavenumber_cm⁻¹": 443, "quartiles_cm⁻¹": [430, 460, 480]}]}, {"atom": "F#1", "neighbours_Å": {"Sn#7": 2.302, "Sn#8": 2.304, "Sn#3": 2.436, "Sn#4": 2.437, "O#9": 2.569, "O#10": 2.628, "O#11": 2.631, "N#2": 2.749}, "principal_axes": [{"axis": "0.73 -0.69 -0.01", "force_constant_eV/Å²": 5.96, "own_wavenumber_cm⁻¹": 292, "quartiles_cm⁻¹": [220, 240, 340]}, {"axis": "-0.67 -0.71 0.23", "force_constant_eV/Å²": 5.47, "own_wavenumber_cm⁻¹": 280, "quartiles_cm⁻¹": [190, 260, 300]}, {"axis": "-0.17 -0.16 -0.97", "force_constant_eV/Å²": 1.79, "own_wavenumber_cm⁻¹": 160, "quartiles_cm⁻¹": [120, 150, 170]}]}], "bonds_by_method_with_72_sites_and_one_k_point_Å": {"mean from N#2 to Sn#3, Sn#4, Sn#5 and Sn#6": {"r²SCAN": 2.183, "HSE06": 2.178, "PBEsol": 2.188, "RPBE": 2.201}, "mean from F#1 to Sn#7 and Sn#8": {"r²SCAN": 2.3, "HSE06": 2.3, "PBEsol": 2.308, "RPBE": 2.331}}, "host_crystal": {"primitive_cell_Å": ["3.8079 0.0000 0.0000", "0.0000 3.8079 0.0000", "0.0000 0.0000 4.9387"], "supercell_matrices": {"120 sites": [[-1, -2, 2], [2, 1, 2], [-2, 3, 0]], "72 sites": [[-1, 1, -2], [3, 0, 0], [-1, -3, 0]]}}, "run_times": ["r²SCAN relaxation, force constants and local modes, in VASP, in the small cell (72 atoms): 5,946 s on 16 vCPUs (AMD EPYC).", "r²SCAN relaxation, force constants and local modes, in VASP, in the main cell (120 atoms): 5,846 s on 32 vCPUs (AMD EPYC).", "r²SCAN relaxation and displacements, in VASP, in the small cell (72 atoms): 1,063 s on 16 vCPUs (AMD EPYC).", "HSE06 relaxation and displacements, in VASP, in the small cell (72 atoms): 2,724 s on 32 vCPUs (Intel Xeon).", "PBEsol relaxation and displacements, in VASP, in the small cell (72 atoms): 734 s on 16 vCPUs (Intel Xeon).", "RPBE relaxation and displacements, in VASP, in the small cell (72 atoms): 1,507 s on 16 vCPUs (AMD EPYC).", "r²SCAN single point at another spin, in VASP, in the small cell (72 atoms): 177 s on 16 vCPUs (AMD EPYC)."]}